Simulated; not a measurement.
{"formula": "BaCuAsS3", "space_group": "Pbam", "property": "effective masses", "method": {"name": "r²SCAN without spin–orbit coupling or phonons, as the bare bands' conductivity masses, averaged over each edge's carriers at 300 K", "program": "The DFT code and BoltzTraP2 26.3.1", "known_error": "In our tests against HSE06 with spin–orbit coupling, r²SCAN's mean masses were 8% off for the electrons of 12 semiconductors and 13% off for the holes of nine, which were mostly too light."}, "notes": ["A carrier's mass is the harmonic mean over directions.", "The distance to the next band is the least at one k-point, among the states within 0.1 eV of the edge.", "Coordinates of k are in the reciprocal axes of the conventional cell.", "The remaining notes are on the crystal's structure and ground state.", "r²SCAN puts Cu's and Ag's filled d levels too high, so such a compound's gap is typically 0.6 to 1.1 eV too narrow, and can close."], "caution": "Some of these results are doubtful; see the notes after them.", "values": {"electron_mass_mₑ": 0.69, "electron_masses_by_direction_mₑ": {"along c": 0.39, "along b": 0.7, "along a": 2.9}, "electron_density_of_states_mass_mₑ": 0.93, "effective_density_of_conduction_states_at_300_K_per_cm3": 2.2e+19, "conduction_bottom_at": "Γ", "distance_to_the_next_conduction_band_eV": 0.0, "hole_mass_mₑ": 2.5, "hole_masses_by_direction_mₑ": {"along b": 1.1, "along c": 5.2, "along a": 9.2}, "hole_density_of_states_mass_mₑ": 4.2, "effective_density_of_valence_states_at_300_K_per_cm3": 2.2e+20, "valence_top_at": "zone-boundary point k = (0, 0, 0.5)", "distance_to_the_next_valence_band_eV": 0.0}, "structure": {"cell": {"a": 11.617, "b": 12.328, "c": 8.305}, "sites": [["Ba", "4g", 0.0047, 0.1687, 0], ["Ba", "4h", 0.1712, 0.5268, 0.5], ["Cu", "8i", 0.2381, 0.321, 0.2449], ["As", "4g", 0.2082, 0.5424, 0], ["As", "4h", 0.0097, 0.2239, 0.5], ["S", "4g", 0.2375, 0.7295, 0], ["S", "4h", 0.1886, 0.7777, 0.5], ["S", "8i", 0.0391, 0.3402, 0.2916], ["S", "8i", 0.1725, 0.9921, 0.2014]], "relaxed_in": "r²SCAN", "starting_structure": "a guess, made by putting other elements into another crystal's structure, and relaxing or resizing it with learned potentials"}, "ground_state": {"method": "r²SCAN", "program": "dft", "energy_above_hull_meV_per_atom": 0, "magnetic_order": "none"}, "notes_on_the_results": {"notes": ["HSE06 puts the valence top at Γ, so the holes' masses may differ from these."]}, "run_times": {"this_property": ["r²SCAN single point with band energies, 6 runs (48 atoms, 12 k-points): from 42 s (bands at 16 k-points) to 6.1 min (bands at 320 k-points) on 16 vCPUs, summing to 18 min.", "BoltzTraP2, band interpolation and Boltzmann transport (48 atoms, 15 bands, 395 irreducible k-points): 7 s on 4 vCPUs (AMD EPYC).", "Together these used 4.9 vCPU-hours."]}}